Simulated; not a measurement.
{"formula": "NiRh2Te4", "space_group": "Fd-3m", "property": "Bader charges", "method": {"name": "r²SCAN, with Bader's analysis of the density", "program": "our DFT code", "known_error": "In our tests on over 100 crystals, our DFT code's and VASP's mean charges of an element differed by 0.01 e in the median, and by about 0.3 e at most, in perchlorates, where our DFT code's match a calculation with all the electrons."}, "notes": ["A Bader charge is not an oxidation state: in a salt it's usually smaller, and in an alloy it also counts how the atoms share the space.", "Our own script averages the atoms' charges, and gives any maximum of the density on a bond between two like atoms of a non-metal or metalloid to those atoms.", "Electrons between the atoms, as in an electride, count as an atom's unless the density has a maximum there.", "The values leave out spin–orbit coupling."], "caution": "The crystal's structure or ground state is in some doubt; see the notes after the results.", "structure": {"origin_choice": 2, "cell": {"a": 10.85}, "sites": [["Ni", "8a", 0.125, 0.125, 0.125], ["Rh", "16d", 0.5, 0.5, 0.5], ["Te", "32e", 0.2555, 0.2555, 0.2555]], "relaxed_in": "r²SCAN", "starting_structure": "a guess, made by putting other elements into another crystal's structure, and relaxing or resizing it with learned potentials"}, "values": {"mean_charges_e": {"Ni": 0.02, "Rh": -0.18, "Te": 0.09}, "mean_basin_volumes_Å3": {"Ni": 16.4, "Rh": 17.4, "Te": 27.1}}, "ground_state": {"method": "r²SCAN", "program": "our DFT code", "energy_above_hull_meV_per_atom": 0, "magnetic_order": "none"}, "notes_on_the_results": {"notes": ["The remaining notes are on the crystal's structure and ground state.", "Learned potentials relaxed some other structures of this formula and put them higher, and DFT didn't calculate them, so one may still be lower."]}, "run_times": {"this_property": ["Our DFT code, r²SCAN single point with Bader charges (14 atoms, 7×7×7 k-mesh): 33 s on 4 vCPUs (AMD EPYC)."]}}